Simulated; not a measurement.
{"material": "P6₃/mmc MoS₂(0001) on F-43m GaAs(110)", "family": "junctions of semiconductors and insulators", "design": {"substrate": "GaAs", "film": "MoS2", "fit": 1}, "method": "One abrupt interface between two stoichiometric slabs in vacuum, at 0 K, with the film strained to the substrate. Indices are on the axes of each space group's standard setting. Each crystal was relaxed beforehand in r²SCAN+rVV10 in VASP. The learned potential PET-MAD ranked its faces and endings, and with D3 chose the arrangement, and but for magnetic metals and some other magnets set the film's thinning and inner displacements and each slab's far face, which DFT holds as they are. r²SCAN+rVV10 in our DFT code (PAW, 480 eV, dipole correction) relaxed up to 6 Å on each side of the interface, and the same atoms of each slab alone, for up to three pairs of endings. The values are those of the pair with the highest work of separation less the cost of its two cuts, which is the potential's less what the bare slabs gain in DFT. Band edges are those of the unstrained bulk crystals in HSE06, plus any spin–orbit shift from r²SCAN in VASP, lined up by the atoms' potentials in each slab's middle, and followed to the interface along any field there.", "check_against_measurements": {"summary": "The valence offsets were compared with published measurements on 103 pairs, whatever face was measured, and the conduction offsets on 40, many of them derived from measured gaps. They were 0.91 and 0.93 eV off (root mean square). Half of the valence offsets were within 0.38 eV, but 19 missed by over 1 eV, and the worst by 3.9 eV. Sorted afterwards, those with a face that is said to be made neutral by a partly filled plane, or with a warning of a field, did no better than predicting no change, and those with a gap of over 6 eV were about 1.2 eV off. The work and the dipole are unchecked. About a fifth of the library was added after this comparison: most of its magnets, ordered alloys and semimetals, every crystal of over 24 atoms, and those with Pr, Nd or a noble gas.", "properties": {"valence offset": {"bar": "missed, with a mean error in a change of 0.92 eV, against a bar of 0.35 and 1.76 for predicting no change", "least_change_taken_as_resolved": "0.95 eV"}, "conduction offset": {"bar": "missed, with a mean error in a change of 0.70 eV, against a bar of 0.35 and 1.42 for predicting no change", "least_change_taken_as_resolved": "0.95 eV"}}}, "known_limit": "Our DFT code often warns that a k-mesh, which is shifted off Γ, lacks the crystal's symmetry. For 107 bulk crystals with that warning, the HSE06 gaps were within 0.1 eV of VASP's. Its effect on the slabs is untested.", "warnings": ["Nothing tests how far the two crystals would react in time, or whether this interface could be grown. Other faces, endings or oxygen contents can give very different values."], "substrate": {"formula": "GaAs", "space_group": "F-43m", "lattice_lengths_A": [5.65, 5.65, 5.65], "face": "(110)", "cells_in_the_ending": 1, "outer_planes_before_relaxing": "GaAs, GaAs at 2.0 Å", "on_the_relaxed_bare_face": "each element's outermost atom lies at a depth of 0.0 Å for As and 0.7 Å for Ga", "hse06_gap_eV": 1.31, "r2scan_rvv10_gap_without_spin_orbit_coupling_eV": 1.02, "spin_orbit_coupling_included": true, "bare_ionisation_energy_eV": 5.17, "bare_electron_affinity_eV": 3.86}, "film": {"formula": "MoS2", "space_group": "P6_3/mmc", "lattice_lengths_A": [3.175, 3.175, 12.402], "face": "(0001)", "cells_in_the_ending": 1, "outer_planes_before_relaxing": "S, Mo at 1.6 Å", "on_the_relaxed_bare_face": "each element's outermost atom lies at a depth of 0.0 Å for S and 1.5 Å for Mo", "note": "The lattice lengths are the unstrained crystal's, and the bare levels the strained film's.", "hse06_gap_eV": 1.45, "r2scan_rvv10_gap_without_spin_orbit_coupling_eV": 1.01, "spin_orbit_coupling_included": true, "bare_ionisation_energy_eV": 5.81, "bare_electron_affinity_eV": 4.37}, "fit": "10 cells of MoS₂(0001) on 4 of GaAs(110), with [1-100] along [001], in 90.3 Å² and 216 atoms; the film is strained by +2.7% and +0.7% in the plane and −0.3% along its normal", "values": {"valence_offset_eV": -0.5, "conduction_offset_eV": -0.36, "work_of_separation_J_per_m2": 0.26, "shortest_distance_across_A": 3.42, "interface_dipole_eV": 0.15, "alignment": "staggered (type II), with the lower conduction edge in MoS₂ and the higher valence edge in GaAs"}, "standard_errors": {}, "definitions": {"valence_offset_eV": "The film's valence edge less the substrate's.", "conduction_offset_eV": "The film's conduction edge less the substrate's.", "work_of_separation_J_per_m2": "The energy to part the interface into two relaxed slabs, with the film still strained.", "shortest_distance_across_A": "The shortest distance between an atom of the substrate and one of the film.", "interface_dipole_eV": "How far joining raises the film's levels against the substrate's, from where a common vacuum level puts them."}, "search": ["the learned potential PET-MAD, with D3's dispersion, relaxed 32 placings, and has a work of separation of 0.25 J/m² for this one", "GaAs ends, before relaxing and in one cell of its face, in GaAs, GaAs at 2.0 Å", "MoS₂ ends, before relaxing and in one cell of its face, in S, Mo at 1.6 Å"], "other_endings": [], "bonding": "shortest distance across 3.42 Å (S–As, the film's atom first); contacts within 1.17 times their covalent radii and 0.7 Å of both atoms' shortest: none", "structure": {"cell_A": [[0.0, 5.65, 0.0], [-15.98, 0.0, 0.0], [0.0, 0.0, 60.48]], "symbols": "Ga As Ga As Ga As Ga As Ga As Ga As Ga As Ga As Ga As Ga As Ga As Ga As Ga As Ga As Ga As Ga As Ga As Ga As Ga As Ga As Ga As Ga As Ga As Ga As Ga As Ga As Ga As Ga As Ga As Ga As Ga As Ga As Ga As Ga As Ga As Ga As Ga As Ga As Ga As Ga As Ga As Ga As Ga As Ga As Ga As Ga As Ga As Ga As S Mo S S Mo S S Mo S S Mo S S Mo S S Mo S S Mo S S Mo S S Mo S S Mo S S Mo S S Mo S S Mo S S Mo S S Mo S S Mo S S Mo S S Mo S S Mo S S Mo S S Mo S S Mo S S Mo S S Mo S S Mo S S Mo S S Mo S S Mo S S Mo S S Mo S S Mo S S Mo S S Mo S S Mo S S Mo S S Mo S S Mo S S Mo S S Mo S S Mo S", "substrate_atoms": 96, "positions_from_the_learned_potential_A": [[-9.99, 2.42, 7.38], [-11.99, 1.23, 6.71], [-11.99, 0.01, 8.86], [-9.99, 4.25, 8.96], [-9.99, 2.81, 10.96], [-11.99, 1.39, 10.93], [-11.98, 0.0, 12.94], [-9.99, 4.24, 12.94], [-9.99, 2.82, 14.94], [-11.98, 1.41, 14.94], [-11.98, 0.0, 16.94], [-9.99, 4.24, 16.94], [-9.99, 2.82, 18.93], [-11.98, 1.41, 18.93], [-11.98, 0.0, 20.93], [-9.99, 4.24, 20.93], [-9.99, 2.82, 22.93], [-11.98, 1.41, 22.93], [-11.98, 5.64, 24.92], [-9.99, 4.22, 24.94], [-9.99, 2.85, 27.0], [-11.98, 1.43, 26.91], [-11.99, 5.27, 28.52], [-9.99, 4.07, 29.15], [-6.0, 2.42, 7.38], [-8.0, 1.23, 6.71], [-7.99, 0.01, 8.86], [-6.0, 4.25, 8.96], [-5.99, 2.81, 10.96], [-7.99, 1.39, 10.93], [-7.99, 0.0, 12.94], [-5.99, 4.24, 12.94], [-5.99, 2.82, 14.94], [-7.99, 1.41, 14.94], [-7.99, 0.0, 16.94], [-5.99, 4.24, 16.94], [-5.99, 2.82, 18.93], [-7.99, 1.41, 18.93], [-7.99, 0.0, 20.93], [-5.99, 4.24, 20.93], [-5.99, 2.82, 22.93], [-7.99, 1.41, 22.93], [-7.99, 5.64, 24.92], [-5.99, 4.22, 24.94], [-5.99, 2.85, 27.0], [-7.99, 1.43, 26.91], [-7.99, 5.27, 28.52], [-5.98, 4.06, 29.15], [-2.0, 2.42, 7.38], [-4.0, 1.23, 6.71], [-4.0, 0.01, 8.86], [-2.0, 4.25, 8.96], [-2.0, 2.81, 10.96], [-4.0, 1.39, 10.93], [-3.99, 0.0, 12.94], [-2.0, 4.24, 12.94], [-2.0, 2.82, 14.94], [-3.99, 1.41, 14.94], [-3.99, 0.0, 16.94], [-2.0, 4.24, 16.94], [-2.0, 2.82, 18.93], [-3.99, 1.41, 18.93], [-3.99, 0.0, 20.93], [-2.0, 4.24, 20.93], [-2.0, 2.82, 22.93], [-3.99, 1.41, 22.93], [-3.99, 5.64, 24.91], [-2.0, 4.22, 24.94], [-2.0, 2.85, 27.0], [-3.99, 1.43, 26.91], [-3.99, 5.27, 28.51], [-2.0, 4.06, 29.16], [-13.99, 2.42, 7.38], [-0.01, 1.23, 6.71], [-0.0, 0.01, 8.86], [-13.98, 4.25, 8.96], [-13.98, 2.81, 10.96], [-0.0, 1.39, 10.93], [-15.98, 0.0, 12.94], [-13.98, 4.24, 12.94], [-13.98, 2.82, 14.94], [0.0, 1.41, 14.94], [0.0, 0.0, 16.94], [-13.98, 4.24, 16.94], [-13.98, 2.82, 18.93], [-15.98, 1.41, 18.93], [-15.98, 0.0, 20.93], [-13.98, 4.24, 20.93], [-13.98, 2.82, 22.93], [0.0, 1.41, 22.93], [-15.98, 5.64, 24.91], [-13.98, 4.22, 24.94], [-13.98, 2.85, 27.0], [-0.0, 1.43, 26.91], [-0.0, 5.27, 28.51], [-13.99, 4.06, 29.15], [-8.39, 1.66, 53.77], [-6.79, 2.61, 52.23], [-8.39, 1.66, 50.69], [-6.79, 2.61, 47.64], [-8.38, 1.66, 46.1], [-6.79, 2.61, 44.56], [-8.39, 1.66, 41.47], [-6.79, 2.61, 39.92], [-8.39, 1.66, 38.38], [-6.78, 2.59, 35.36], [-8.39, 1.64, 33.82], [-6.8, 2.58, 32.27], [-11.58, 1.66, 53.77], [-9.98, 2.61, 52.23], [-11.58, 1.66, 50.69], [-9.98, 2.61, 47.64], [-11.58, 1.66, 46.1], [-9.98, 2.61, 44.56], [-11.58, 1.66, 41.47], [-9.98, 2.61, 39.92], [-11.58, 1.66, 38.38], [-9.98, 2.59, 35.37], [-11.58, 1.64, 33.83], [-9.98, 2.57, 32.29], [-9.98, 4.49, 53.77], [-8.39, 5.44, 52.23], [-9.98, 4.49, 50.69], [-8.38, 5.43, 47.64], [-9.98, 4.48, 46.1], [-8.38, 5.43, 44.56], [-9.98, 4.48, 41.47], [-8.39, 5.43, 39.92], [-9.98, 4.48, 38.38], [-8.38, 5.41, 35.36], [-9.98, 4.46, 33.82], [-8.39, 5.42, 32.27], [-14.78, 1.66, 53.77], [-13.18, 2.61, 52.23], [-14.78, 1.66, 50.69], [-13.18, 2.61, 47.64], [-14.78, 1.66, 46.1], [-13.18, 2.61, 44.56], [-14.78, 1.66, 41.47], [-13.18, 2.61, 39.92], [-14.78, 1.66, 38.38], [-13.18, 2.59, 35.36], [-14.78, 1.65, 33.81], [-13.16, 2.58, 32.27], [-13.18, 4.49, 53.77], [-11.58, 5.44, 52.23], [-13.18, 4.49, 50.69], [-11.58, 5.43, 47.64], [-13.18, 4.48, 46.1], [-11.58, 5.43, 44.56], [-13.18, 4.48, 41.47], [-11.58, 5.43, 39.92], [-13.18, 4.48, 38.38], [-11.58, 5.41, 35.36], [-13.18, 4.46, 33.81], [-11.58, 5.42, 32.27], [-1.99, 1.66, 53.77], [-0.4, 2.61, 52.23], [-1.99, 1.66, 50.69], [-0.39, 2.61, 47.64], [-1.99, 1.66, 46.1], [-0.39, 2.61, 44.56], [-1.99, 1.66, 41.47], [-0.4, 2.61, 39.92], [-1.99, 1.66, 38.38], [-0.4, 2.6, 35.35], [-1.99, 1.66, 33.8], [-0.39, 2.59, 32.26], [-0.4, 4.49, 53.77], [-14.78, 5.44, 52.23], [-0.4, 4.49, 50.69], [-14.78, 5.43, 47.64], [-0.39, 4.48, 46.1], [-14.78, 5.43, 44.56], [-0.4, 4.48, 41.47], [-14.78, 5.43, 39.92], [-0.4, 4.48, 38.38], [-14.78, 5.42, 35.35], [-0.4, 4.47, 33.8], [-14.78, 5.42, 32.27], [-5.19, 1.66, 53.77], [-3.59, 2.61, 52.23], [-5.19, 1.66, 50.69], [-3.59, 2.61, 47.64], [-5.19, 1.66, 46.1], [-3.59, 2.61, 44.56], [-5.19, 1.66, 41.47], [-3.59, 2.61, 39.92], [-5.19, 1.66, 38.38], [-3.59, 2.6, 35.35], [-5.19, 1.65, 33.81], [-3.6, 2.59, 32.26], [-3.59, 4.49, 53.77], [-1.99, 5.44, 52.23], [-3.59, 4.49, 50.69], [-1.99, 5.43, 47.64], [-3.59, 4.48, 46.1], [-1.99, 5.43, 44.56], [-3.59, 4.48, 41.47], [-1.99, 5.43, 39.92], [-3.59, 4.48, 38.38], [-1.99, 5.43, 35.34], [-3.59, 4.47, 33.8], [-1.99, 5.43, 32.27], [-6.79, 4.49, 53.77], [-5.19, 5.44, 52.23], [-6.79, 4.49, 50.69], [-5.19, 5.43, 47.64], [-6.79, 4.48, 46.1], [-5.19, 5.43, 44.56], [-6.79, 4.48, 41.47], [-5.19, 5.43, 39.92], [-6.79, 4.48, 38.38], [-5.19, 5.42, 35.35], [-6.79, 4.47, 33.81], [-5.19, 5.43, 32.27]], "relaxed_positions_A": [[-9.99, 2.42, 7.38], [-11.99, 1.23, 6.71], [-11.99, 0.01, 8.86], [-9.99, 4.25, 8.96], [-9.99, 2.81, 10.96], [-11.99, 1.39, 10.93], [-11.98, 0.0, 12.94], [-9.99, 4.24, 12.94], [-9.99, 2.82, 14.94], [-11.98, 1.41, 14.94], [-11.98, 0.0, 16.94], [-9.99, 4.24, 16.94], [-9.99, 2.82, 18.93], [-11.98, 1.41, 18.93], [-11.98, 0.0, 20.93], [-9.99, 4.24, 20.93], [-9.99, 2.82, 22.93], [-11.98, 1.41, 22.93], [-11.98, 5.64, 24.91], [-9.99, 4.22, 24.94], [-9.99, 2.85, 27.0], [-11.99, 1.43, 26.91], [-11.99, 5.26, 28.5], [-9.99, 4.07, 29.13], [-6.0, 2.42, 7.38], [-8.0, 1.23, 6.71], [-7.99, 0.01, 8.86], [-6.0, 4.25, 8.96], [-5.99, 2.81, 10.96], [-7.99, 1.39, 10.93], [-7.99, 0.0, 12.94], [-5.99, 4.24, 12.94], [-5.99, 2.82, 14.94], [-7.99, 1.41, 14.94], [-7.99, 0.0, 16.94], [-5.99, 4.24, 16.94], [-5.99, 2.82, 18.93], [-7.99, 1.41, 18.93], [-7.99, 0.0, 20.93], [-5.99, 4.24, 20.93], [-5.99, 2.82, 22.93], [-7.99, 1.41, 22.93], [-7.99, 5.64, 24.91], [-5.99, 4.22, 24.94], [-5.99, 2.85, 27.0], [-7.99, 1.43, 26.91], [-7.99, 5.26, 28.5], [-5.98, 4.06, 29.14], [-2.0, 2.42, 7.38], [-4.0, 1.23, 6.71], [-4.0, 0.01, 8.86], [-2.0, 4.25, 8.96], [-2.0, 2.81, 10.96], [-4.0, 1.39, 10.93], [-3.99, 0.0, 12.94], [-2.0, 4.24, 12.94], [-2.0, 2.82, 14.94], [-3.99, 1.41, 14.94], [-3.99, 0.0, 16.94], [-2.0, 4.24, 16.94], [-2.0, 2.82, 18.93], [-3.99, 1.41, 18.93], [-3.99, 0.0, 20.93], [-2.0, 4.24, 20.93], [-2.0, 2.82, 22.93], [-3.99, 1.41, 22.93], [-3.99, 5.64, 24.91], [-2.0, 4.22, 24.94], [-2.0, 2.85, 27.0], [-3.99, 1.43, 26.91], [-3.99, 5.26, 28.5], [-2.0, 4.05, 29.15], [-13.99, 2.42, 7.38], [-0.01, 1.23, 6.71], [-0.0, 0.01, 8.86], [-13.98, 4.25, 8.96], [-13.98, 2.81, 10.96], [-0.0, 1.39, 10.93], [-15.98, 0.0, 12.94], [-13.98, 4.24, 12.94], [-13.98, 2.82, 14.94], [0.0, 1.41, 14.94], [0.0, 0.0, 16.94], [-13.98, 4.24, 16.94], [-13.98, 2.82, 18.93], [-15.98, 1.41, 18.93], [-15.98, 0.0, 20.93], [-13.98, 4.24, 20.93], [-13.98, 2.82, 22.93], [0.0, 1.41, 22.93], [-15.98, 5.64, 24.91], [-13.98, 4.22, 24.94], [-13.98, 2.85, 27.0], [-0.0, 1.43, 26.91], [-0.0, 5.26, 28.5], [-13.99, 4.06, 29.14], [-8.38, 1.62, 53.84], [-6.79, 2.57, 52.3], [-8.39, 1.62, 50.76], [-6.79, 2.56, 47.71], [-8.38, 1.61, 46.17], [-6.79, 2.56, 44.63], [-8.39, 1.61, 41.53], [-6.79, 2.56, 39.99], [-8.39, 1.61, 38.45], [-6.79, 2.6, 35.35], [-8.39, 1.64, 33.83], [-6.8, 2.59, 32.28], [-11.58, 1.62, 53.84], [-9.98, 2.57, 52.3], [-11.58, 1.62, 50.76], [-9.98, 2.56, 47.71], [-11.58, 1.61, 46.17], [-9.98, 2.56, 44.63], [-11.58, 1.61, 41.53], [-9.98, 2.56, 39.99], [-11.58, 1.61, 38.45], [-9.98, 2.59, 35.36], [-11.58, 1.64, 33.83], [-9.98, 2.58, 32.29], [-9.98, 4.44, 53.84], [-8.39, 5.39, 52.3], [-9.98, 4.44, 50.76], [-8.38, 5.38, 47.71], [-9.98, 4.44, 46.17], [-8.38, 5.39, 44.63], [-9.98, 4.44, 41.53], [-8.39, 5.39, 39.99], [-9.98, 4.44, 38.45], [-8.38, 5.41, 35.35], [-9.98, 4.46, 33.8], [-8.38, 5.42, 32.27], [-14.78, 1.62, 53.84], [-13.18, 2.57, 52.3], [-14.78, 1.62, 50.76], [-13.18, 2.56, 47.71], [-14.78, 1.61, 46.17], [-13.18, 2.56, 44.63], [-14.78, 1.61, 41.53], [-13.18, 2.56, 39.99], [-14.78, 1.61, 38.45], [-13.18, 2.6, 35.35], [-14.78, 1.65, 33.82], [-13.17, 2.59, 32.28], [-13.18, 4.44, 53.84], [-11.58, 5.39, 52.3], [-13.18, 4.44, 50.76], [-11.58, 5.38, 47.71], [-13.18, 4.44, 46.17], [-11.58, 5.39, 44.63], [-13.18, 4.44, 41.53], [-11.58, 5.39, 39.99], [-13.18, 4.44, 38.45], [-11.58, 5.41, 35.35], [-13.18, 4.47, 33.8], [-11.58, 5.42, 32.27], [-1.99, 1.62, 53.84], [-0.4, 2.57, 52.3], [-1.99, 1.62, 50.76], [-0.39, 2.56, 47.71], [-1.99, 1.61, 46.17], [-0.39, 2.56, 44.63], [-1.99, 1.61, 41.53], [-0.4, 2.56, 39.99], [-1.99, 1.61, 38.45], [-0.4, 2.61, 35.35], [-1.99, 1.66, 33.81], [-0.39, 2.6, 32.27], [-0.39, 4.44, 53.84], [-14.78, 5.39, 52.3], [-0.4, 4.44, 50.76], [-14.78, 5.38, 47.71], [-0.39, 4.44, 46.17], [-14.78, 5.39, 44.63], [-0.4, 4.44, 41.53], [-14.78, 5.39, 39.99], [-0.4, 4.44, 38.45], [-14.78, 5.42, 35.34], [-0.4, 4.48, 33.8], [-14.78, 5.43, 32.27], [-5.19, 1.62, 53.84], [-3.59, 2.57, 52.3], [-5.19, 1.62, 50.76], [-3.59, 2.56, 47.71], [-5.19, 1.61, 46.17], [-3.59, 2.56, 44.63], [-5.19, 1.61, 41.53], [-3.59, 2.56, 39.99], [-5.19, 1.61, 38.45], [-3.59, 2.61, 35.35], [-5.19, 1.65, 33.82], [-3.6, 2.6, 32.26], [-3.59, 4.44, 53.84], [-1.99, 5.39, 52.3], [-3.59, 4.44, 50.76], [-1.99, 5.38, 47.71], [-3.59, 4.44, 46.17], [-1.99, 5.39, 44.63], [-3.59, 4.44, 41.53], [-1.99, 5.39, 39.99], [-3.59, 4.44, 38.45], [-1.99, 5.43, 35.34], [-3.59, 4.48, 33.8], [-1.99, 5.44, 32.28], [-6.79, 4.44, 53.84], [-5.19, 5.39, 52.3], [-6.79, 4.44, 50.76], [-5.19, 5.38, 47.71], [-6.79, 4.44, 46.17], [-5.19, 5.39, 44.63], [-6.79, 4.44, 41.53], [-5.19, 5.39, 39.99], [-6.79, 4.44, 38.45], [-5.19, 5.42, 35.34], [-6.78, 4.47, 33.8], [-5.19, 5.43, 32.27]], "largest_force_eV_per_A": 0.025}, "run_times": ["structure search with the learned potential PET-MAD and D3 (216 atoms): 254 s on 16 vCPUs (AMD EPYC).", "r²SCAN+rVV10 potentials and edges of a bulk crystal in our DFT code, 2 runs (2 to 6 atoms): 5 to 9 s each on 16 vCPUs (Intel Xeon).", "HSE06 band edges of a bulk crystal in our DFT code, 2 runs (2 to 6 atoms): 6 to 11 s each on 16 vCPUs (AMD EPYC, Intel Xeon).", "r²SCAN+rVV10 relaxation of a slab in our DFT code, 3 runs (96 to 216 atoms): 87 to 975 s each on 16 vCPUs (AMD EPYC, Intel Xeon).", "r²SCAN+rVV10 single point of a slab in our DFT code, 3 runs (96 to 216 atoms): 71 to 407 s each on 16 vCPUs (AMD EPYC)."]}